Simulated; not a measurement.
{"formula": "RbKReH9", "space_group": "Pnma", "property": "orbital make-up of the electronic states", "method": {"name": "r²SCAN, with Löwdin's projections of the states", "program": "our DFT code", "known_error": "In our tests on 61 crystals, our DFT code and VASP agreed within 0.05 eV on a centre and 1 point on a share nine times in ten, but another choice of orbitals often changes a share by 10 to 60% of itself, and typically moves a centre by 0.1 eV, or by 0.3 for an early metal's d and 0.7 for a metal's p."}, "notes": ["Our DFT code projects the states on free atoms' orbitals, made orthogonal by Löwdin's method, and our own script averages over energy, so counts and shares are approximate.", "A shell's centre is the mean energy of the middle 80% of its filled states, over all its element's atoms, and its marks are the means around their 10% and 90% points. Its count includes its share of the bonds, so a formally empty shell has one too.", "Energies are from the valence-band top, and states are counted down to −12 eV, or −17 for Rb 4p and K 3p. A shell may have gaps between its marks, so its centre is a mean and needn't be a level. Weight in a distant band can pull a mark far out, and the centre too.", "The shares of the highest filled and the lowest empty state are means over any states that are degenerate with them. Those within 0.3 eV can differ, since a flatter band nearby can outweigh that state.", "These states are calculated without spin–orbit coupling, which would split Rb 4p and Re 5d.", "The remaining notes are on the crystal's structure and ground state.", "The gap in r²SCAN is typically 20 to 30% too narrow, by our tests."], "caution": "Some of these results are doubtful; see the notes after them.", "structure": {"cell": {"a": 9.423, "b": 5.678, "c": 11.677}, "sites": [["Rb", "4c", 0.1355, 0.25, 0.0706], ["K", "4c", 0.0422, 0.25, 0.6608], ["Re", "4c", 0.2396, 0.25, 0.3751], ["H", "4c", 0.0644, 0.25, 0.3546], ["H", "4c", 0.3154, 0.25, 0.5054], ["H", "4c", 0.3417, 0.25, 0.2584], ["H", "8d", 0.1341, 0.537, 0.8803], ["H", "8d", 0.1605, 0.0411, 0.4583], ["H", "8d", 0.1904, 0.0336, 0.2834]], "relaxed_in": "r²SCAN", "starting_structure": "a guess, made by putting other elements into another crystal's structure, and relaxing or resizing it with learned potentials"}, "values": {"filled_shells": {"Rb 4p": {"electrons_per_atom": 6.0, "centre_eV": -8.5, "lower_mark_eV": -8.7, "upper_mark_eV": -8.3}, "K 3p": {"electrons_per_atom": 6.0, "centre_eV": -11.67, "lower_mark_eV": -11.7, "upper_mark_eV": -11.6}, "Re 5d": {"electrons_per_atom": 6.1, "centre_eV": -1.12, "lower_mark_eV": -1.7, "upper_mark_eV": -0.2}, "H 1s": {"electrons_per_atom": 1.2, "centre_eV": -1.11, "lower_mark_eV": -4.0, "upper_mark_eV": -0.2}}, "shares_within_0.3_eV_of_the_valence_band_top_percent": {"H 1s": 63, "Re 5d": 34, "the rest": 4}, "shares_within_0.3_eV_of_the_conduction_band_bottom_percent": {"H 1s": 31, "Re 5d": 23, "the rest": 46}, "shares_of_the_highest_filled_state_percent": {"Re 5d": 53, "H 1s": 45, "the rest": 2}, "shares_of_the_lowest_empty_state_percent": {"H 1s": 28, "Re 5d": 24, "the rest": 48}}, "ground_state": {"method": "r²SCAN", "program": "our DFT code", "energy_above_hull_meV_per_atom": 10, "magnetic_order": "none"}, "notes_on_the_results": {"notes": ["The highest energy at which Rb 4p holds most of the states is −8.40 eV, and the next band begins 3.00 eV above that. The highest energy at which K 3p holds most of the states is −11.60 eV, and the next band begins 2.90 eV above that.", "The rest of the states lies in shells that aren't named, such as most elements' outer s, or in no orbital, as between the atoms. At the conduction-band bottom it is so large that the named shells are a poor description. Most metals' empty p shells aren't projected on, so their neighbours' counts and shares take in part of that weight."]}, "run_times": {"this_property": ["Our DFT code, r²SCAN single point with density of states (48 atoms, 45 k-points, 300-point k-mesh for the density of states): 74 s on 16 vCPUs (Intel Xeon)."]}}